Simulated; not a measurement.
{"material": "P6₃/mmc Hf(10-10) on Cmc2₁ Si₂N₂O(110)", "family": "metals on semiconductors and insulators", "design": {"substrate": "Si2N2O", "film": "Hf", "fit": 1}, "method": "One abrupt interface between two stoichiometric slabs in vacuum, at 0 K, with the film strained to the substrate. Indices are on the axes of each space group's standard setting. Each crystal was relaxed beforehand in r²SCAN+rVV10 in VASP. The learned potential PET-MAD ranked its faces and endings, and with D3 chose the arrangement, and but for magnetic metals and some other magnets set the film's thinning and inner displacements and each slab's far face, which DFT holds as they are. r²SCAN+rVV10 in our DFT code (PAW, 480 eV, dipole correction) relaxed up to 6 Å on each side of the interface, and the same atoms of each slab alone, for up to three pairs of endings. The values are those of the pair with the highest work of separation less the cost of its two cuts, which is the potential's less what the bare slabs gain in DFT. Band edges are those of the unstrained bulk crystals in HSE06, plus any spin–orbit shift from r²SCAN in VASP, lined up by the atoms' potentials in each slab's middle, and followed to the interface along any field there.", "check_against_measurements": {"summary": "The barriers were compared with published measurements on 249 pairs, whatever face was measured and with a pair's two barriers related by its measured gap, and were 0.45 eV off for electrons and 0.53 for holes (root mean square), with the largest misses on wide gaps. Their differences between two substrates under one metal beat predicting none, though for electrons only narrowly without the gaps of over 5 eV, but those between two metals on one substrate didn't: they were 0.44 eV off against 0.38, though 70% of those measured at 0.2 eV or more had the right sign. The works were compared with those of 62 pairs, mostly from liquid drops on ceramics or glass and then raised by 28% (the median by which the solid metals' calculated surface energies exceed their liquids' measured surface tensions), and were 0.76 J/m² too high on average, most of all on nitrides, SiC and diamond, and their differences were worse than predicting none (1.04 against 0.54 J/m²). The dipole is unchecked. Where two metals' barriers were calculated to differ by 0.65 eV or more, the measured difference was typically a third of that, so a ranking of metals is the calculation's, and may not hold in real contacts. The 25 electron barriers that were calculated at 0.6 eV or less, with 1.5 eV or more for holes, were 0.5 eV too low on average. About a fifth of the library was added after this comparison: most of its magnets, ordered alloys and semimetals, every crystal of over 24 atoms, and those with Pr, Nd or a noble gas. Eleven electron barriers with those metals, seven of them Cr's, were then 0.77 eV off, or 0.43 without Cr on BN, which was 2.2 eV too low. Three more were stopped unfinished.", "properties": {"electron barrier": {"bar": "missed, with an error in a change of substrate of 0.63 eV, against a bar of 0.40 and 1.31 for predicting no change", "least_change_taken_as_resolved": "0.65 eV"}, "hole barrier": {"bar": "missed, with an error in a change of substrate of 0.80 eV, against a bar of 0.40 and 1.71 for predicting no change", "least_change_taken_as_resolved": "0.8 eV"}}, "failed": {"a barrier's change between two metals on one substrate": "an error of 0.44 eV, against a bar of 0.40 and 0.38 for predicting no change", "work of separation": "an error in a change of 1.04 J/m², against a bar of 0.45 and 0.54 for predicting no change"}}, "known_limit": "Against measurements of liquid metals on crystals with a gap, this method's works of separation did worse than predicting no change. They are those of ideal, clean faces, and can be many times the measured ones, above all on diamond, SiC and nitrides.", "warnings": ["Nothing tests how far the two crystals would react in time, or whether this interface could be grown. Other faces, endings or oxygen contents can give very different values."], "caution": "Some of these results are doubtful; see the notes after them.", "substrate": {"formula": "Si2N2O", "space_group": "Cmc2_1", "lattice_lengths_A": [8.874, 5.489, 4.849], "face": "(110)", "cells_in_the_ending": 1, "outer_planes_before_relaxing": "SiN, O at 0.6 Å, N at 1.2 Å, Si₂ at 1.6 Å", "on_the_relaxed_bare_face": "each element's outermost atom lies at a depth of 0.0 Å for N, 0.4 Å for Si and 0.5 Å for O", "hse06_gap_eV": 6.65, "r2scan_rvv10_gap_without_spin_orbit_coupling_eV": 5.54, "spin_orbit_coupling_included": false, "bare_ionisation_energy_eV": 7.83, "bare_electron_affinity_eV": 1.18}, "film": {"formula": "Hf", "space_group": "P6_3/mmc", "lattice_lengths_A": [3.183, 3.183, 5.022], "face": "(10-10)", "cells_in_the_ending": 1, "outer_planes_before_relaxing": "Hf, Hf at 0.9 Å, Hf at 2.8 Å", "note": "The lattice lengths are the unstrained crystal's, and the bare levels the strained film's.", "bare_work_function_eV": 4.05}, "fit": "3 cells of Hf(10-10) on 2 of Si₂N₂O(110), with [0001] along [1-10], in 50.6 Å² and 110 atoms; the film is strained by +3.9% and +1.6% in the plane and −1.2% along its normal", "values": {"electron_barrier_eV": 3.11, "hole_barrier_eV": 3.54, "work_of_separation_J_per_m2": 3.17, "shortest_distance_across_A": 2.13, "interface_dipole_eV": -0.24}, "standard_errors": {}, "definitions": {"electron_barrier_eV": "The substrate's conduction edge less the Fermi level.", "hole_barrier_eV": "The Fermi level less the substrate's valence edge.", "work_of_separation_J_per_m2": "The energy to part the interface into two relaxed slabs, with the film still strained.", "shortest_distance_across_A": "The shortest distance between an atom of the substrate and one of the film.", "interface_dipole_eV": "How far joining raises the film's levels against the substrate's, from where a common vacuum level puts them."}, "search": ["the learned potential PET-MAD, with D3's dispersion, relaxed 32 placings, and has a work of separation of 3.19 J/m² for this one", "Si₂N₂O ends, before relaxing and in one cell of its face, in SiN, O at 0.6 Å, N at 1.2 Å, Si₂ at 1.6 Å", "Hf ends, before relaxing and in one cell of its face, in Hf, Hf at 0.9 Å, Hf at 2.8 Å"], "other_endings": [], "bonding": "shortest distance across 2.13 Å (Hf–O, the film's atom first); contacts within 1.17 times their covalent radii and 0.7 Å of both atoms' shortest: Hf–O 5.9 per nm² at 2.13–2.29 Å, Hf–N 7.9 per nm² at 2.26–2.41 Å, Hf–Si 9.9 per nm² at 2.47–2.90 Å", "structure": {"cell_A": [[0.0, 5.217, 0.0], [-9.698, 0.0, 0.0], [0.0, 0.0, 43.2]], "symbols": "N Si O N Si Si N O Si N N Si O N Si Si N O Si N N Si O N Si Si N O Si N N Si O N Si Si N O Si N N Si O N Si Si N O Si N N Si O N Si Si N O Si N N Si O N Si Si N O Si N N Si O N Si Si N O Si N Hf Hf Hf Hf Hf Hf Hf Hf Hf Hf Hf Hf Hf Hf Hf Hf Hf Hf Hf Hf Hf Hf Hf Hf Hf Hf Hf Hf Hf Hf", "substrate_atoms": 80, "positions_from_the_learned_potential_A": [[-4.12, 2.26, 6.56], [-2.62, 2.62, 6.98], [-2.03, 4.1, 7.09], [-1.67, 1.46, 7.72], [-9.67, 1.68, 7.96], [-2.42, 0.01, 8.24], [-4.1, 0.19, 8.53], [-4.63, 2.77, 9.2], [-0.0, 4.31, 9.65], [-1.68, 4.71, 9.71], [-4.1, 4.51, 11.19], [-2.43, 4.88, 11.25], [-2.17, 1.17, 11.78], [-1.68, 3.77, 12.34], [-0.0, 4.01, 12.66], [-2.43, 2.33, 12.9], [-4.1, 2.56, 13.21], [-4.59, 5.16, 13.77], [-0.0, 1.45, 14.31], [-1.68, 1.84, 14.37], [-4.1, 1.61, 15.85], [-2.43, 1.99, 15.91], [-2.17, 3.5, 16.45], [-1.68, 0.89, 17.01], [-0.0, 1.12, 17.33], [-2.43, 4.66, 17.56], [-4.1, 4.89, 17.88], [-4.59, 2.27, 18.44], [-0.01, 3.78, 18.95], [-1.69, 4.13, 19.04], [-4.11, 3.98, 20.51], [-2.43, 4.34, 20.58], [-2.18, 0.68, 20.99], [-1.69, 3.28, 21.78], [-9.66, 3.47, 21.94], [-2.42, 1.72, 22.2], [-4.12, 1.99, 22.42], [-4.56, 4.58, 23.15], [-0.18, 1.7, 24.0], [-1.79, 1.04, 23.67], [-8.97, 2.26, 6.56], [-7.47, 2.62, 6.98], [-6.88, 4.1, 7.09], [-6.52, 1.46, 7.72], [-4.82, 1.68, 7.96], [-7.27, 0.01, 8.24], [-8.95, 0.19, 8.53], [-9.48, 2.77, 9.2], [-4.85, 4.31, 9.65], [-6.53, 4.71, 9.71], [-8.95, 4.51, 11.19], [-7.28, 4.88, 11.25], [-7.02, 1.17, 11.78], [-6.52, 3.77, 12.34], [-4.85, 4.01, 12.66], [-7.27, 2.33, 12.9], [-8.95, 2.56, 13.21], [-9.44, 5.16, 13.77], [-4.85, 1.45, 14.31], [-6.52, 1.84, 14.37], [-8.95, 1.61, 15.85], [-7.27, 1.99, 15.91], [-7.02, 3.5, 16.45], [-6.52, 0.89, 17.01], [-4.85, 1.12, 17.33], [-7.27, 4.66, 17.56], [-8.95, 4.89, 17.88], [-9.44, 2.27, 18.44], [-4.85, 3.79, 18.96], [-6.53, 4.16, 19.04], [-8.96, 3.99, 20.49], [-7.28, 4.35, 20.57], [-7.04, 0.67, 21.05], [-6.57, 3.26, 21.74], [-4.87, 3.45, 21.95], [-7.34, 1.75, 22.23], [-9.03, 1.97, 22.45], [-9.24, 4.48, 23.18], [-4.86, 1.02, 23.64], [-6.59, 1.15, 23.67], [-5.92, 2.05, 36.64], [-4.3, 4.65, 35.83], [-4.3, 2.05, 34.05], [-2.68, 4.65, 33.18], [-5.91, 2.04, 31.32], [-4.29, 4.65, 30.44], [-4.33, 2.07, 28.42], [-2.52, 4.58, 27.64], [-6.16, 2.04, 25.82], [-4.24, 4.19, 25.31], [-9.15, 2.05, 36.64], [-7.53, 4.65, 35.83], [-7.53, 2.05, 34.05], [-5.91, 4.65, 33.18], [-9.14, 2.04, 31.32], [-7.53, 4.65, 30.44], [-7.51, 2.05, 28.74], [-6.11, 4.68, 27.57], [-9.09, 2.17, 26.31], [-7.8, 4.81, 24.74], [-2.69, 2.05, 36.64], [-1.07, 4.65, 35.83], [-1.07, 2.05, 34.05], [-9.15, 4.65, 33.18], [-2.68, 2.04, 31.32], [-1.06, 4.65, 30.44], [-1.13, 2.01, 28.65], [-9.17, 4.75, 27.74], [-2.8, 1.67, 25.65], [-1.11, 4.39, 24.79]], "relaxed_positions_A": [[-4.12, 2.26, 6.56], [-2.62, 2.62, 6.98], [-2.03, 4.1, 7.09], [-1.67, 1.46, 7.72], [-9.67, 1.68, 7.96], [-2.42, 0.01, 8.24], [-4.1, 0.19, 8.53], [-4.63, 2.77, 9.2], [-0.0, 4.31, 9.65], [-1.68, 4.71, 9.71], [-4.1, 4.51, 11.19], [-2.43, 4.88, 11.25], [-2.17, 1.17, 11.78], [-1.68, 3.77, 12.34], [-0.0, 4.01, 12.66], [-2.43, 2.33, 12.9], [-4.1, 2.56, 13.21], [-4.59, 5.16, 13.77], [-0.0, 1.45, 14.31], [-1.68, 1.84, 14.37], [-4.1, 1.61, 15.85], [-2.43, 1.99, 15.91], [-2.17, 3.5, 16.45], [-1.68, 0.89, 17.01], [-0.0, 1.12, 17.33], [-2.43, 4.66, 17.56], [-4.1, 4.89, 17.88], [-4.59, 2.27, 18.44], [-0.01, 3.78, 18.96], [-1.69, 4.14, 19.04], [-4.11, 3.97, 20.52], [-2.43, 4.34, 20.59], [-2.15, 0.67, 21.0], [-1.69, 3.27, 21.78], [-9.66, 3.46, 21.95], [-2.43, 1.71, 22.23], [-4.14, 1.94, 22.4], [-4.56, 4.55, 23.16], [-0.15, 1.68, 24.01], [-1.78, 1.06, 23.68], [-8.97, 2.26, 6.56], [-7.47, 2.62, 6.98], [-6.88, 4.1, 7.09], [-6.52, 1.46, 7.72], [-4.82, 1.68, 7.96], [-7.27, 0.01, 8.24], [-8.95, 0.19, 8.53], [-9.48, 2.77, 9.2], [-4.85, 4.31, 9.65], [-6.53, 4.71, 9.71], [-8.95, 4.51, 11.19], [-7.28, 4.88, 11.25], [-7.02, 1.17, 11.78], [-6.52, 3.77, 12.34], [-4.85, 4.01, 12.66], [-7.27, 2.33, 12.9], [-8.95, 2.56, 13.21], [-9.44, 5.16, 13.77], [-4.85, 1.45, 14.31], [-6.52, 1.84, 14.37], [-8.95, 1.61, 15.85], [-7.27, 1.99, 15.91], [-7.02, 3.5, 16.45], [-6.52, 0.89, 17.01], [-4.85, 1.12, 17.33], [-7.27, 4.66, 17.56], [-8.95, 4.89, 17.88], [-9.44, 2.27, 18.44], [-4.85, 3.79, 18.97], [-6.53, 4.16, 19.04], [-8.96, 3.98, 20.49], [-7.28, 4.35, 20.58], [-7.04, 0.67, 21.04], [-6.57, 3.26, 21.74], [-4.86, 3.42, 21.96], [-7.33, 1.75, 22.24], [-9.02, 1.97, 22.46], [-9.25, 4.5, 23.17], [-4.85, 1.0, 23.68], [-6.59, 1.13, 23.67], [-5.96, 2.13, 36.64], [-4.34, 4.73, 35.84], [-4.34, 2.13, 34.05], [-2.72, 4.73, 33.18], [-5.95, 2.12, 31.32], [-4.33, 4.73, 30.45], [-4.4, 2.15, 28.39], [-2.55, 4.67, 27.7], [-6.22, 2.1, 25.85], [-4.2, 4.19, 25.32], [-9.19, 2.13, 36.64], [-7.57, 4.73, 35.84], [-7.57, 2.13, 34.05], [-5.95, 4.73, 33.18], [-9.18, 2.12, 31.32], [-7.57, 4.73, 30.45], [-7.54, 2.15, 28.71], [-6.12, 4.73, 27.6], [-9.17, 2.28, 26.31], [-7.84, 4.79, 24.74], [-2.73, 2.13, 36.64], [-1.11, 4.73, 35.84], [-1.11, 2.13, 34.05], [-9.19, 4.73, 33.18], [-2.72, 2.12, 31.32], [-1.1, 4.73, 30.45], [-1.18, 2.1, 28.64], [-9.19, 4.78, 27.83], [-2.89, 1.69, 25.69], [-1.14, 4.39, 24.8]], "largest_force_eV_per_A": 0.048}, "notes_on_the_results": {"warnings": ["The crystals have begun to react or mix, and the values include that. These atoms have lost at least half of their shortest bonds to their own crystal, and are bonded to the other: 1 O of Si₂N₂O (from Si to Hf)."]}, "run_times": ["structure search with the learned potential PET-MAD and D3 (110 atoms): 386 s on 16 vCPUs (AMD EPYC).", "r²SCAN+rVV10 potentials and edges of a bulk crystal in our DFT code (10 atoms): 12 s on 16 vCPUs (AMD EPYC).", "HSE06 band edges of a bulk crystal in our DFT code (10 atoms): 7 s on 16 vCPUs (AMD EPYC).", "r²SCAN+rVV10 relaxation of a slab in our DFT code, 3 runs (30 to 110 atoms): 38 to 440 s each on 16 vCPUs (AMD EPYC).", "r²SCAN+rVV10 single point of a slab in our DFT code, 3 runs (30 to 110 atoms): 37 to 259 s each on 16 vCPUs (AMD EPYC, Intel Xeon)."]}